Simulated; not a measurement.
{"material": "P6₃/mmc LiNbO₂(0001) on R-3m SrZrN₂(10-14)", "family": "junctions of semiconductors and insulators", "design": {"substrate": "SrZrN2", "film": "LiNbO2", "fit": 1}, "method": "One abrupt interface between two stoichiometric slabs in vacuum, at 0 K, with the film strained to the substrate. Indices are on the axes of each space group's standard setting. Each crystal was relaxed beforehand in r²SCAN+rVV10 in VASP. The learned potential PET-MAD ranked its faces and endings, and with D3 chose the arrangement, and but for magnetic metals and some other magnets set the film's thinning and inner displacements and each slab's far face, which DFT holds as they are. r²SCAN+rVV10 in our DFT code (PAW, 480 eV, dipole correction) relaxed up to 6 Å on each side of the interface, and the same atoms of each slab alone, for up to three pairs of endings. The values are those of the pair with the highest work of separation less the cost of its two cuts, which is the potential's less what the bare slabs gain in DFT. Band edges are those of the unstrained bulk crystals in HSE06, plus any spin–orbit shift from r²SCAN in VASP, lined up by the atoms' potentials in each slab's middle, and followed to the interface along any field there.", "check_against_measurements": {"summary": "The valence offsets were compared with published measurements on 103 pairs, whatever face was measured, and the conduction offsets on 40, many of them derived from measured gaps. They were 0.91 and 0.93 eV off (root mean square). Half of the valence offsets were within 0.38 eV, but 19 missed by over 1 eV, and the worst by 3.9 eV. Sorted afterwards, those with a face that is said to be made neutral by a partly filled plane, or with a warning of a field, did no better than predicting no change, and those with a gap of over 6 eV were about 1.2 eV off. The work and the dipole are unchecked. About a fifth of the library was added after this comparison: most of its magnets, ordered alloys and semimetals, every crystal of over 24 atoms, and those with Pr, Nd or a noble gas.", "properties": {"valence offset": {"bar": "missed, with a mean error in a change of 0.92 eV, against a bar of 0.35 and 1.76 for predicting no change", "least_change_taken_as_resolved": "0.95 eV"}, "conduction offset": {"bar": "missed, with a mean error in a change of 0.70 eV, against a bar of 0.35 and 1.42 for predicting no change", "least_change_taken_as_resolved": "0.95 eV"}}}, "known_limit": "Our DFT code often warns that a k-mesh, which is shifted off Γ, lacks the crystal's symmetry. For 107 bulk crystals with that warning, the HSE06 gaps were within 0.1 eV of VASP's. Its effect on the slabs is untested.", "warnings": ["Nothing tests how far the two crystals would react in time, or whether this interface could be grown. Other faces, endings or oxygen contents can give very different values."], "caution": "Some of these results are doubtful; see the notes after them.", "substrate": {"formula": "SrZrN2", "space_group": "R-3m", "lattice_lengths_A": [3.37, 3.37, 17.731], "face": "(10-14)", "cells_in_the_ending": 1, "outer_planes_before_relaxing": "SrZrN, N at 0.3 Å, SrZrN at 2.5 Å, N at 2.8 Å", "on_the_relaxed_bare_face": "each element's outermost atom lies at a depth of 0.0 Å for Sr, 0.2 Å for N and 0.4 Å for Zr", "hse06_gap_eV": 1.15, "r2scan_rvv10_gap_without_spin_orbit_coupling_eV": 0.6, "spin_orbit_coupling_included": true, "bare_ionisation_energy_eV": 3.51, "bare_electron_affinity_eV": 2.36}, "film": {"formula": "LiNbO2", "space_group": "P6_3/mmc", "lattice_lengths_A": [2.896, 2.896, 10.366], "face": "(0001)", "cells_in_the_ending": 2, "outer_planes_before_relaxing": "Li, O₂ at 1.3 Å, Nb₂ at 2.6 Å", "on_the_relaxed_bare_face": "each element's outermost atom lies at a depth of 0.0 Å for Li, 0.9 Å for O and 2.2 Å for Nb", "note": "The lattice lengths are the unstrained crystal's, and the bare levels the strained film's.", "hse06_gap_eV": 2.36, "r2scan_rvv10_gap_without_spin_orbit_coupling_eV": 1.85, "spin_orbit_coupling_included": true, "bare_ionisation_energy_eV": 1.53, "bare_electron_affinity_eV": -0.83}, "fit": "10 cells of LiNbO₂(0001) on 3 of SrZrN₂(10-14), with [41-50] along [3-2-1-1], in 71.5 Å² and 280 atoms; the film is strained by +2.4% and −3.8% in the plane and +0.4% along its normal", "values": {"valence_offset_eV": 0.77, "conduction_offset_eV": 1.98, "work_of_separation_J_per_m2": 1.56, "shortest_distance_across_A": 1.9, "interface_dipole_eV": -1.21, "alignment": "staggered (type II), with the lower conduction edge in SrZrN₂ and the higher valence edge in LiNbO₂"}, "standard_errors": {"valence_offset_eV": 0.2, "conduction_offset_eV": 0.2, "interface_dipole_eV": 0.2}, "definitions": {"valence_offset_eV": "The film's valence edge less the substrate's.", "conduction_offset_eV": "The film's conduction edge less the substrate's.", "work_of_separation_J_per_m2": "The energy to part the interface into two relaxed slabs, with the film still strained.", "shortest_distance_across_A": "The shortest distance between an atom of the substrate and one of the film.", "interface_dipole_eV": "How far joining raises the film's levels against the substrate's, from where a common vacuum level puts them.", "standard_errors": "Rough allowances for tied endings, a field in a slab, charge in r²SCAN's bands or a semimetal's gap on the k-mesh. They aren't statistical, and leave out the method's own error."}, "search": ["the learned potential PET-MAD, with D3's dispersion, relaxed 32 placings, and has a work of separation of 1.71 J/m² for this one", "SrZrN₂ ends, before relaxing and in one cell of its face, in SrZrN, N at 0.3 Å, SrZrN at 2.5 Å, N at 2.8 Å", "LiNbO₂(0001) is made neutral by a partly filled outer plane, and ends, before relaxing and in 2 cells of its face, in Li, O₂ at 1.3 Å, Nb₂ at 2.6 Å"], "other_endings": [], "bonding": "shortest distance across 1.90 Å (Li–N, the film's atom first); contacts within 1.17 times their covalent radii and 0.7 Å of both atoms' shortest: Li–N 7.0 per nm² at 1.90–2.07 Å, O–Sr 8.4 per nm² at 2.62–3.01 Å", "structure": {"cell_A": [[3.37, 7.076, 0.0], [-6.739, 7.076, 0.0], [0.0, 0.0, 57.6]], "symbols": "N Sr Zr N N Sr Zr N N Sr Zr N N Sr Zr N N Sr Zr N N Sr Zr N N Sr Zr N N Sr Zr N N Sr Zr N N Sr Zr N N Sr Zr N N Sr Zr N N Sr Zr N N Sr Zr N N Sr Zr N N Sr Zr N N Sr Zr N N Sr Zr N N Sr Zr N N Sr Zr N N Sr Zr N N Sr Zr N N Sr Zr N N Sr Zr N N Sr Zr N N Sr Zr N N Sr Zr N N Sr Zr N N Sr Zr N N Sr Zr N Li O O Nb Nb O O Li Li O O Nb Nb O O Li Li O O Nb Nb O O Li Li O O Nb Nb O O Li Li O O Nb Nb O O Li Li O O Nb Nb O O Li Li O O Nb Nb O O Li Li O O Nb Nb O O Li Li O O Nb Nb O O Li Li O O Nb Nb O O Li Li O O Nb Nb O O Li Li O O Nb Nb O O Li Li O O Nb Nb O O Li Li O O Nb Nb O O Li Li O O Nb Nb O O Li Li O O Nb Nb O O Li Li O O Nb Nb O O Li Li O O Nb Nb O O Li Li O O Nb Nb O O Li Li O O Nb Nb O O Li", "substrate_atoms": 120, "positions_from_the_learned_potential_A": [[-0.01, 8.83, 6.95], [-5.05, 6.74, 6.72], [-1.68, 10.27, 7.15], [-3.38, 4.77, 7.16], [-1.69, 10.39, 9.23], [0.0, 8.35, 9.4], [-3.37, 4.92, 9.36], [-5.06, 6.38, 9.52], [-3.37, 4.93, 11.65], [-1.68, 10.0, 11.81], [-5.05, 6.46, 11.81], [-0.0, 7.98, 11.97], [-5.05, 6.54, 14.09], [-3.37, 4.52, 14.25], [-0.0, 8.06, 14.25], [-1.68, 9.59, 14.41], [-0.0, 8.14, 16.52], [-5.05, 6.13, 16.69], [-1.68, 9.67, 16.69], [-3.37, 4.11, 16.85], [-1.68, 9.75, 18.96], [-0.0, 7.73, 19.12], [-3.37, 4.2, 19.12], [-5.05, 5.72, 19.28], [-3.37, 4.28, 21.4], [-1.68, 9.34, 21.56], [-5.05, 5.8, 21.56], [-0.0, 7.32, 21.72], [-5.05, 5.88, 23.84], [-3.37, 3.87, 24.0], [-0.0, 7.4, 24.0], [-1.68, 8.93, 24.16], [-0.01, 7.49, 26.29], [-5.06, 5.56, 26.47], [-1.68, 8.9, 26.44], [-0.03, 10.54, 26.57], [-1.69, 9.09, 28.73], [-3.39, 7.0, 29.47], [-3.39, 10.68, 28.55], [-1.69, 12.08, 28.9], [-3.38, 8.83, 6.95], [1.68, 6.74, 6.72], [-5.05, 10.27, 7.15], [-3.38, 11.84, 7.16], [-5.06, 10.39, 9.23], [-3.37, 8.35, 9.4], [-3.37, 12.0, 9.36], [1.68, 6.38, 9.52], [-3.37, 12.01, 11.65], [-5.05, 10.0, 11.81], [1.68, 6.46, 11.81], [-3.37, 7.98, 11.97], [1.68, 6.54, 14.09], [-3.37, 11.6, 14.25], [-3.37, 8.06, 14.25], [-5.05, 9.59, 14.41], [-3.37, 8.14, 16.52], [1.68, 6.13, 16.69], [-5.05, 9.67, 16.69], [-3.37, 11.19, 16.85], [-5.05, 9.75, 18.96], [-3.37, 7.73, 19.12], [-3.37, 11.27, 19.12], [1.68, 5.72, 19.28], [-3.37, 11.35, 21.4], [-5.05, 9.34, 21.56], [1.68, 5.8, 21.56], [-3.37, 7.32, 21.72], [1.68, 5.88, 23.84], [-3.37, 10.94, 24.0], [-3.37, 7.4, 24.0], [-5.05, 8.93, 24.16], [-3.37, 7.5, 26.27], [1.69, 5.57, 26.44], [-5.05, 8.91, 26.43], [-3.38, 10.56, 26.55], [-5.02, 9.13, 28.72], [-0.01, 0.24, 29.49], [-0.01, 3.58, 28.59], [1.67, 5.04, 28.89], [-0.01, 1.75, 6.95], [-1.68, 6.74, 6.72], [-1.68, 3.19, 7.15], [-0.01, 4.77, 7.16], [-1.69, 3.31, 9.23], [0.0, 1.27, 9.4], [-0.0, 4.92, 9.36], [-1.69, 6.38, 9.52], [-0.0, 4.93, 11.65], [-1.68, 2.92, 11.81], [-1.68, 6.46, 11.81], [-0.0, 0.91, 11.97], [-1.68, 6.54, 14.09], [-0.0, 4.52, 14.25], [-0.0, 0.99, 14.25], [-1.68, 2.51, 14.41], [-0.0, 1.07, 16.52], [-1.68, 6.13, 16.69], [-1.68, 2.59, 16.69], [-0.0, 4.11, 16.85], [-1.68, 2.67, 18.96], [-0.0, 0.66, 19.12], [-0.0, 4.2, 19.12], [-1.68, 5.72, 19.28], [-0.0, 4.28, 21.4], [-1.68, 2.26, 21.56], [-1.68, 5.8, 21.56], [-0.0, 0.25, 21.72], [-1.68, 5.88, 23.84], [-0.0, 3.87, 24.0], [-0.0, 0.33, 24.0], [-1.68, 1.85, 24.16], [0.01, 0.43, 26.27], [-1.7, 5.55, 26.45], [-1.68, 1.84, 26.44], [0.01, 3.48, 26.56], [-1.67, 2.05, 28.6], [0.03, 7.18, 29.3], [-3.37, 3.54, 28.61], [-1.7, 5.0, 28.88], [-4.51, 9.58, 50.88], [-4.97, 7.94, 50.04], [-0.96, 1.55, 49.96], [-5.45, 6.28, 48.7], [1.98, 7.0, 48.65], [-5.0, 7.92, 47.36], [-0.94, 1.56, 47.33], [-4.54, 9.6, 46.09], [0.19, 0.41, 46.09], [-5.43, 6.33, 44.82], [1.98, 7.04, 44.82], [-4.99, 7.97, 43.49], [-0.94, 1.6, 43.49], [-5.43, 6.34, 42.16], [1.98, 7.04, 42.16], [-4.54, 9.62, 40.88], [0.18, 0.42, 40.88], [-4.99, 7.95, 39.61], [-0.95, 1.58, 39.61], [-5.44, 6.31, 38.28], [1.98, 7.02, 38.28], [-4.99, 7.95, 36.95], [-0.95, 1.58, 36.95], [-4.54, 9.63, 35.69], [0.18, 0.44, 35.66], [-5.44, 6.37, 34.42], [1.98, 7.07, 34.38], [-4.99, 7.99, 33.08], [-0.95, 1.63, 33.04], [-5.41, 6.37, 31.77], [1.96, 7.01, 31.69], [-4.71, 9.52, 30.7], [-3.83, 6.74, 50.88], [-4.3, 5.11, 50.04], [-3.66, 12.87, 49.96], [-1.41, 10.53, 48.7], [-4.08, 11.24, 48.65], [-4.33, 5.09, 47.36], [-3.63, 12.88, 47.33], [-3.87, 6.77, 46.09], [-2.51, 11.73, 46.09], [-1.39, 10.58, 44.82], [-4.09, 11.29, 44.82], [-4.31, 5.14, 43.49], [-3.64, 12.92, 43.49], [-1.39, 10.58, 42.16], [-4.08, 11.29, 42.16], [-3.86, 6.79, 40.88], [-2.52, 11.74, 40.88], [-4.32, 5.12, 39.61], [-3.64, 12.9, 39.61], [-1.39, 10.56, 38.28], [-4.09, 11.26, 38.28], [-4.32, 5.12, 36.95], [-3.64, 12.9, 36.95], [-3.86, 6.82, 35.69], [-2.52, 11.76, 35.69], [-1.38, 10.61, 34.45], [-4.09, 11.32, 34.43], [-4.3, 5.18, 33.13], [-3.63, 12.95, 33.07], [-1.37, 10.61, 31.83], [-4.05, 11.25, 31.75], [-2.08, 11.91, 30.74], [-3.16, 3.91, 50.88], [-0.25, 9.36, 50.04], [-2.99, 10.04, 49.96], [-0.73, 7.7, 48.7], [-3.41, 8.41, 48.65], [-0.29, 9.34, 47.36], [-2.96, 10.05, 47.33], [-3.2, 3.94, 46.09], [-1.84, 8.9, 46.09], [-0.72, 7.75, 44.82], [-3.41, 8.46, 44.82], [-0.27, 9.39, 43.49], [-2.96, 10.09, 43.49], [-0.71, 7.75, 42.16], [-3.41, 8.46, 42.16], [-3.19, 3.96, 40.88], [-1.84, 8.91, 40.88], [-0.27, 9.36, 39.61], [-2.97, 10.07, 39.61], [-0.72, 7.73, 38.28], [-3.42, 8.43, 38.28], [-0.27, 9.36, 36.95], [-2.97, 10.07, 36.95], [-3.19, 3.97, 35.71], [-1.83, 8.92, 35.69], [-0.71, 7.78, 34.41], [-3.41, 8.48, 34.43], [-0.25, 9.43, 33.1], [-2.96, 10.12, 33.13], [-0.73, 7.8, 31.74], [-3.39, 8.5, 31.72], [-1.74, 9.11, 30.74], [0.88, 8.16, 50.88], [0.42, 6.53, 50.04], [-2.31, 7.21, 49.96], [-0.06, 4.87, 48.7], [-2.73, 5.58, 48.65], [0.39, 6.51, 47.36], [-2.28, 7.22, 47.33], [0.85, 8.19, 46.09], [-1.16, 6.07, 46.09], [-0.04, 4.92, 44.82], [-2.74, 5.63, 44.82], [0.41, 6.56, 43.49], [-2.29, 7.26, 43.49], [-0.04, 4.92, 42.16], [-2.74, 5.63, 42.16], [0.85, 8.2, 40.88], [-1.17, 6.08, 40.88], [0.4, 6.53, 39.61], [-2.29, 7.24, 39.61], [-0.05, 4.9, 38.28], [-2.74, 5.6, 38.28], [0.4, 6.53, 36.95], [-2.29, 7.24, 36.95], [0.87, 8.22, 35.67], [-1.15, 6.12, 35.69], [-0.01, 4.96, 34.45], [-2.73, 5.68, 34.47], [0.4, 6.59, 33.06], [-2.28, 7.3, 33.09], [-0.06, 4.93, 31.8], [-2.73, 5.66, 31.84], [-1.67, 4.58, 30.72], [1.56, 5.33, 50.88], [1.09, 3.7, 50.04], [-1.64, 4.38, 49.96], [0.61, 2.04, 48.7], [-2.06, 2.75, 48.65], [1.06, 3.68, 47.36], [-1.61, 4.39, 47.33], [1.52, 5.36, 46.09], [-0.49, 3.24, 46.09], [0.63, 2.09, 44.82], [-2.06, 2.8, 44.82], [1.08, 3.73, 43.49], [-1.62, 4.43, 43.49], [0.63, 2.09, 42.16], [-2.06, 2.8, 42.16], [1.53, 5.37, 40.88], [-0.49, 3.25, 40.88], [1.08, 3.7, 39.61], [-1.62, 4.41, 39.61], [0.63, 2.06, 38.28], [-2.07, 2.77, 38.28], [1.08, 3.7, 36.95], [-1.62, 4.41, 36.95], [1.53, 5.4, 35.68], [-0.49, 3.25, 35.69], [0.62, 2.1, 34.41], [-2.04, 2.8, 34.44], [1.08, 3.74, 33.11], [-1.61, 4.46, 33.18], [0.62, 2.11, 31.78], [-2.06, 2.9, 31.84], [1.54, 5.2, 30.77]], "relaxed_positions_A": [[-0.01, 8.83, 6.95], [-5.05, 6.74, 6.72], [-1.68, 10.27, 7.15], [-3.38, 4.77, 7.16], [-1.69, 10.39, 9.23], [0.0, 8.35, 9.4], [-3.37, 4.92, 9.36], [-5.06, 6.38, 9.52], [-3.37, 4.93, 11.65], [-1.68, 10.0, 11.81], [-5.05, 6.46, 11.81], [0.0, 7.98, 11.97], [-5.05, 6.54, 14.09], [-3.37, 4.52, 14.25], [0.0, 8.06, 14.25], [-1.68, 9.59, 14.41], [0.0, 8.14, 16.52], [-5.05, 6.13, 16.69], [-1.68, 9.67, 16.69], [-3.37, 4.11, 16.85], [-1.68, 9.75, 18.96], [0.0, 7.73, 19.12], [-3.37, 4.2, 19.12], [-5.05, 5.72, 19.28], [-3.37, 4.28, 21.4], [-1.68, 9.34, 21.56], [-5.05, 5.8, 21.56], [0.0, 7.32, 21.72], [-5.05, 5.88, 23.84], [-3.37, 3.87, 24.0], [0.0, 7.4, 24.0], [-1.68, 8.93, 24.16], [-0.02, 7.5, 26.27], [-5.05, 5.57, 26.49], [-1.68, 8.9, 26.44], [-0.02, 10.54, 26.57], [-1.69, 9.08, 28.73], [-3.4, 6.94, 29.56], [-3.38, 10.66, 28.56], [-1.7, 12.06, 28.92], [-3.38, 8.83, 6.95], [1.68, 6.74, 6.72], [-5.05, 10.27, 7.15], [-3.38, 11.84, 7.16], [-5.06, 10.39, 9.23], [-3.37, 8.35, 9.4], [-3.37, 12.0, 9.36], [1.68, 6.38, 9.52], [-3.37, 12.01, 11.65], [-5.05, 10.0, 11.81], [1.68, 6.46, 11.81], [-3.37, 7.98, 11.97], [1.68, 6.54, 14.09], [-3.37, 11.6, 14.25], [-3.37, 8.06, 14.25], [-5.05, 9.59, 14.41], [-3.37, 8.14, 16.52], [1.68, 6.13, 16.69], [-5.05, 9.67, 16.69], [-3.37, 11.19, 16.85], [-5.05, 9.75, 18.96], [-3.37, 7.73, 19.12], [-3.37, 11.27, 19.12], [1.68, 5.72, 19.28], [-3.37, 11.35, 21.4], [-5.05, 9.34, 21.56], [1.68, 5.8, 21.56], [-3.37, 7.32, 21.72], [1.68, 5.88, 23.84], [-3.37, 10.94, 24.0], [-3.37, 7.4, 24.0], [-5.05, 8.93, 24.16], [-3.37, 7.51, 26.24], [1.69, 5.58, 26.47], [-5.06, 8.9, 26.44], [-3.37, 10.55, 26.55], [-5.03, 9.13, 28.73], [-0.01, 0.24, 29.53], [-0.0, 3.57, 28.6], [1.66, 5.02, 28.9], [-0.01, 1.75, 6.95], [-1.68, 6.74, 6.72], [-1.68, 3.19, 7.15], [-0.01, 4.77, 7.16], [-1.69, 3.31, 9.23], [0.0, 1.27, 9.4], [-0.0, 4.92, 9.36], [-1.69, 6.38, 9.52], [0.0, 4.93, 11.65], [-1.68, 2.92, 11.81], [-1.68, 6.46, 11.81], [0.0, 0.91, 11.97], [-1.68, 6.54, 14.09], [0.0, 4.52, 14.25], [0.0, 0.99, 14.25], [-1.68, 2.51, 14.41], [0.0, 1.07, 16.52], [-1.68, 6.13, 16.69], [-1.68, 2.59, 16.69], [0.0, 4.11, 16.85], [-1.68, 2.67, 18.96], [0.0, 0.66, 19.12], [0.0, 4.2, 19.12], [-1.68, 5.72, 19.28], [0.0, 4.28, 21.4], [-1.68, 2.26, 21.56], [-1.68, 5.8, 21.56], [0.0, 0.25, 21.72], [-1.68, 5.88, 23.84], [0.0, 3.87, 24.0], [0.0, 0.33, 24.0], [-1.68, 1.85, 24.16], [0.02, 0.44, 26.25], [-1.7, 5.55, 26.47], [-1.68, 1.85, 26.45], [0.01, 3.48, 26.56], [-1.68, 2.03, 28.6], [0.03, 7.17, 29.34], [-3.37, 3.52, 28.62], [-1.7, 4.98, 28.9], [-4.51, 9.55, 50.93], [-4.97, 7.92, 50.09], [-0.97, 1.52, 50.02], [-5.46, 6.26, 48.76], [1.98, 6.97, 48.71], [-5.01, 7.9, 47.42], [-0.94, 1.54, 47.39], [-4.55, 9.58, 46.14], [0.18, 0.38, 46.15], [-5.44, 6.31, 44.87], [1.98, 7.02, 44.87], [-4.99, 7.95, 43.54], [-0.95, 1.58, 43.54], [-5.44, 6.31, 42.22], [1.98, 7.02, 42.22], [-4.54, 9.6, 40.94], [0.18, 0.4, 40.94], [-4.99, 7.93, 39.67], [-0.95, 1.56, 39.67], [-5.44, 6.29, 38.34], [1.97, 6.99, 38.34], [-4.99, 7.92, 37.01], [-0.95, 1.56, 37.01], [-4.54, 9.61, 35.73], [0.18, 0.43, 35.71], [-5.44, 6.36, 34.45], [1.99, 7.07, 34.41], [-4.98, 7.99, 33.11], [-0.94, 1.63, 33.08], [-5.41, 6.36, 31.78], [1.96, 7.0, 31.72], [-4.71, 9.54, 30.73], [-3.84, 6.72, 50.93], [-4.3, 5.09, 50.09], [-3.66, 12.84, 50.02], [-1.41, 10.5, 48.76], [-4.09, 11.22, 48.71], [-4.33, 5.07, 47.42], [-3.64, 12.86, 47.39], [-3.87, 6.75, 46.14], [-2.51, 11.7, 46.15], [-1.39, 10.56, 44.87], [-4.09, 11.26, 44.87], [-4.32, 5.12, 43.54], [-3.64, 12.9, 43.54], [-1.39, 10.56, 42.22], [-4.09, 11.26, 42.22], [-3.87, 6.76, 40.94], [-2.52, 11.72, 40.94], [-4.32, 5.1, 39.67], [-3.65, 12.88, 39.67], [-1.4, 10.53, 38.34], [-4.09, 11.24, 38.34], [-4.32, 5.09, 37.01], [-3.65, 12.88, 37.01], [-3.86, 6.8, 35.73], [-2.52, 11.75, 35.74], [-1.38, 10.6, 34.48], [-4.08, 11.31, 34.46], [-4.29, 5.18, 33.16], [-3.63, 12.95, 33.1], [-1.38, 10.6, 31.85], [-4.04, 11.25, 31.77], [-2.11, 11.89, 30.77], [-3.16, 3.89, 50.93], [-0.26, 9.34, 50.09], [-2.99, 10.01, 50.02], [-0.74, 7.67, 48.76], [-3.41, 8.39, 48.71], [-0.29, 9.32, 47.42], [-2.96, 10.03, 47.39], [-3.2, 3.92, 46.14], [-1.84, 8.87, 46.15], [-0.72, 7.72, 44.87], [-3.42, 8.43, 44.87], [-0.27, 9.36, 43.54], [-2.97, 10.07, 43.54], [-0.72, 7.73, 42.22], [-3.41, 8.43, 42.22], [-3.19, 3.93, 40.94], [-1.84, 8.89, 40.94], [-0.28, 9.34, 39.67], [-2.97, 10.05, 39.67], [-0.72, 7.7, 38.34], [-3.42, 8.41, 38.34], [-0.28, 9.34, 37.01], [-2.97, 10.05, 37.01], [-3.2, 3.95, 35.75], [-1.83, 8.91, 35.73], [-0.7, 7.78, 34.44], [-3.41, 8.48, 34.45], [-0.24, 9.43, 33.13], [-2.95, 10.12, 33.15], [-0.73, 7.8, 31.77], [-3.39, 8.5, 31.75], [-1.74, 9.11, 30.76], [0.88, 8.14, 50.93], [0.42, 6.5, 50.09], [-2.32, 7.18, 50.02], [-0.06, 4.84, 48.76], [-2.74, 5.56, 48.71], [0.38, 6.49, 47.42], [-2.29, 7.2, 47.39], [0.85, 8.16, 46.14], [-1.16, 6.04, 46.15], [-0.05, 4.89, 44.87], [-2.74, 5.6, 44.87], [0.4, 6.53, 43.54], [-2.29, 7.24, 43.54], [-0.04, 4.9, 42.22], [-2.74, 5.6, 42.22], [0.85, 8.18, 40.94], [-1.17, 6.06, 40.94], [0.4, 6.51, 39.67], [-2.3, 7.22, 39.67], [-0.05, 4.87, 38.34], [-2.74, 5.58, 38.34], [0.4, 6.51, 37.01], [-2.3, 7.22, 37.01], [0.87, 8.21, 35.72], [-1.16, 6.1, 35.74], [-0.01, 4.95, 34.48], [-2.73, 5.67, 34.49], [0.41, 6.59, 33.1], [-2.28, 7.3, 33.12], [-0.06, 4.93, 31.82], [-2.72, 5.65, 31.86], [-1.65, 4.54, 30.75], [1.55, 5.31, 50.93], [1.09, 3.67, 50.09], [-1.64, 4.35, 50.02], [0.61, 2.01, 48.76], [-2.06, 2.73, 48.71], [1.06, 3.65, 47.42], [-1.61, 4.37, 47.39], [1.52, 5.33, 46.14], [-0.49, 3.21, 46.15], [0.63, 2.06, 44.87], [-2.07, 2.77, 44.87], [1.08, 3.7, 43.54], [-1.62, 4.41, 43.54], [0.63, 2.07, 42.22], [-2.07, 2.77, 42.22], [1.52, 5.35, 40.94], [-0.5, 3.23, 40.94], [1.07, 3.68, 39.67], [-1.62, 4.39, 39.67], [0.63, 2.04, 38.34], [-2.07, 2.75, 38.34], [1.07, 3.68, 37.01], [-1.62, 4.39, 37.01], [1.53, 5.37, 35.73], [-0.49, 3.23, 35.74], [0.63, 2.09, 34.44], [-2.04, 2.79, 34.48], [1.08, 3.74, 33.14], [-1.6, 4.47, 33.2], [0.63, 2.1, 31.8], [-2.05, 2.91, 31.86], [1.53, 5.2, 30.8]], "largest_force_eV_per_A": 0.019}, "notes_on_the_results": {"warnings": ["Alone, the slab of LiNbO₂ has states deep in its gap, as a face that isn't fully reconstructed does. Its bare levels, the dipole and the work may therefore be far from a real surface's, and so may the line-up where the crystals hardly bond.", "In r²SCAN's narrower gaps the two crystals' bands overlap, so charge that passes between them may make the offsets too small.", "The joined cell has rearranged, moving an atom of Li in LiNbO₂ by 2.8 Å, and another search could end elsewhere."]}, "run_times": ["structure search with the learned potential PET-MAD and D3 (280 atoms): 573 s on 16 vCPUs (AMD EPYC).", "r²SCAN+rVV10 potentials and edges of a bulk crystal in our DFT code, 2 runs (4 to 8 atoms): 5 to 8 s each on 16 vCPUs (AMD EPYC).", "HSE06 band edges of a bulk crystal in our DFT code, 2 runs (4 to 8 atoms): 5 to 13 s each on 16 vCPUs (AMD EPYC).", "r²SCAN+rVV10 relaxation of a slab in our DFT code, 2 runs (120 to 280 atoms): 98 to 941 s each on 16 vCPUs (AMD EPYC, Intel Xeon).", "r²SCAN+rVV10 single point of a slab in our DFT code, 2 runs (120 to 280 atoms): 52 to 846 s each on 16 vCPUs (AMD EPYC, Intel Xeon).", "r²SCAN+rVV10 relaxation of a slab in our DFT code (160 atoms): 657 s on 16 vCPUs (Intel Xeon).", "r²SCAN+rVV10 single point of a slab in our DFT code (160 atoms): 377 s on 16 vCPUs (Intel Xeon)."]}